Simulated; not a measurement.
{"formula": "Ba4PdRe2O12", "space_group": "C2/m", "property": "Bader charges", "method": {"name": "r²SCAN, with Bader's analysis of the density", "program": "our DFT code", "known_error": "In our tests on over 100 crystals, our DFT code's and VASP's mean charges of an element differed by 0.01 e in the median, and by about 0.3 e at most, in perchlorates, where our DFT code's match a calculation with all the electrons."}, "notes": ["Sites are numbered by element in the order of the structure's list, and are given only where an element's atoms differ by 0.05 e or more.", "A Bader charge is not an oxidation state: in a salt it's usually smaller, and in an alloy it also counts how the atoms share the space.", "Our own script averages the atoms' charges, and gives any maximum of the density on a bond between two like atoms of a non-metal or metalloid to those atoms.", "The values leave out spin–orbit coupling.", "The remaining notes are on the crystal's structure and ground state.", "In our tests on compounds of Rh, Ir, Pd, Pt or Au with oxygen or a halogen, the gap in r²SCAN was typically 30 to 50% narrower than HSE06's, which may itself be too wide."], "values": {"mean_charges_e": {"Ba": 1.63, "Pd": 0.97, "Re": 3.04, "O": -1.13}, "charges_of_unlike_sites_e": {"O1": -1.15, "O2": -1.15, "O3": -1.17, "O4": -1.09}, "mean_basin_volumes_Å3": {"Ba": 22.2, "Pd": 15.1, "Re": 8.6, "O": 12.8}}, "structure": {"cell": {"a": 10.355, "b": 5.59, "c": 9.858, "beta": 105.88}, "sites": [["Ba", "4i", 0.1379, 0, 0.3949], ["Ba", "4i", 0.275, 0, 0.8616], ["Pd", "2a", 0, 0, 0], ["Re", "4i", 0.4417, 0, 0.2641], ["O", "4i", 0.2789, 0, 0.1282], ["O", "4i", 0.3787, 0, 0.6321], ["O", "8j", 0.0011, 0.2508, 0.1495], ["O", "8j", 0.1097, 0.2635, 0.6361]], "relaxed_in": "r²SCAN", "starting_structure": "a guess, made by putting other elements into another crystal's structure, and relaxing or resizing it with learned potentials"}, "ground_state": {"method": "r²SCAN", "program": "our DFT code", "energy_above_hull_meV_per_atom": 0, "magnetic_order": "none"}, "run_times": {"this_property": ["Our DFT code, r²SCAN single point with Bader charges (19 atoms, 147 k-points): 17 s on 16 vCPUs (Intel Xeon)."]}}